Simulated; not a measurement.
{"formula": "Ca9In4", "space_group": "I4/m", "property": "orbital make-up of the electronic states", "method": {"name": "r²SCAN, with Löwdin's projections of the states", "program": "our DFT code", "known_error": "In our tests on 61 crystals, our DFT code and VASP agreed within 0.05 eV on a centre and 1 point on a share nine times in ten, but another choice of orbitals often changes a share by 10 to 60% of itself, and typically moves a centre by 0.1 eV, or by 0.3 for an early metal's d and 0.7 for a metal's p."}, "notes": ["Our DFT code projects the states on free atoms' orbitals, made orthogonal by Löwdin's method, and our own script averages over energy, so counts and shares are approximate.", "A shell's centre is the mean energy of the middle 80% of its filled states, over all its element's atoms, and its marks are the means around their 10% and 90% points. Its count includes its share of the bonds, so a formally empty shell has one too.", "Energies are from the Fermi level, and states are counted down to −17 eV. A shell may have gaps between its marks, so its centre is a mean and needn't be a level. Weight in a distant band can pull a mark far out, and the centre too.", "Densities of states are of both spins, and are converged to about 5%, except beside narrow peaks and in dips. Those at the Fermi level are averaged over about 0.1 eV, so beside a steep edge they take in its tail.", "The rest of the states lies in shells that aren't named, such as most elements' outer s, or in no orbital, as between the atoms. Most metals' empty p shells aren't projected on, so their neighbours' counts and shares take in part of that weight.", "The empty d shell of Ca is projected on for the shares, and not for the counts.", "The d shell of Ca is wide enough to take in part of the neighbours' states, so its weight at the Fermi level can be too high.", "These states are calculated without spin–orbit coupling, which would split In 5p."], "caution": "The crystal's structure or ground state is in some doubt; see the notes after the results.", "values": {"filled_shells": {"In 5s": {"electrons_per_atom": 1.7, "centre_eV": -5.12, "lower_mark_eV": -5.9, "upper_mark_eV": -2.8}, "In 5p": {"electrons_per_atom": 3.6, "centre_eV": -1.02, "lower_mark_eV": -2.3, "upper_mark_eV": -0.2}}, "states_at_the_fermi_level_per_eV_per_atom": 0.8, "mean_states_per_eV_per_atom_in_ranges_from_the_fermi_level": {"−1.5 to 0 eV": 0.74, "−0.3 to 0 eV": 0.98, "0 to 0.3 eV": 0.5, "0 to 1.5 eV": 0.58}, "shares_at_the_fermi_level_percent": {"Ca 3d": 47, "In 5p": 45, "In 5s": 1, "the rest": 7}, "states_at_the_fermi_level_per_eV_per_atom_of_its_element": {"Ca 3d": 0.54, "In 5s": 0.017, "In 5p": 1.17}}, "structure": {"cell": {"a": 12.628, "c": 5.39}, "sites": [["Ca", "2a", 0, 0, 0], ["Ca", "8h", 0.1133, 0.3834, 0], ["Ca", "8h", 0.3117, 0.6058, 0], ["In", "8h", 0.095, 0.762, 0]], "relaxed_in": "r²SCAN", "starting_structure": "a guess, made by putting other elements into another crystal's structure, and relaxing or resizing it with learned potentials"}, "ground_state": {"method": "r²SCAN", "program": "our DFT code", "energy_above_hull_meV_per_atom": 21, "magnetic_order": "ferromagnetic", "kind_of_order_is_decided_in_this_method": false}, "notes_on_the_results": {"notes": ["Within 1.5 eV of the Fermi level the density of states, per eV and atom and averaged over about 0.1 eV, is highest (1.14) at the upper end of that range. Within 1.5 eV of the Fermi level it is lowest (0.28) at +0.50 eV.", "The remaining notes are on the crystal's structure and ground state.", "The magnetic order is undecided, since a rougher run with opposed spins, which are slight within the atomic spheres, ended near or below parallel spins and wasn't followed up. DFT often gives a metal weak moments that the real one lacks, so this one's may not be real."]}, "run_times": {"this_property": ["Our DFT code, r²SCAN single point with density of states, 2 runs (13 atoms, 7×7×7 k-mesh, 13×13×13 k-mesh for the density of states, spin-polarised): 3.1 to 4.2 min each on 16 vCPUs (AMD EPYC).", "Of these, the runs added for the analysis of the shells (methods run: r²SCAN) used 50 vCPU-minutes.", "Of these, the runs added for the analysis of the Fermi level (methods run: r²SCAN) used 68 vCPU-minutes.", "A calculation may also rest on runs that weren't added for it."]}}